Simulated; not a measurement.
{"series": "Adsorption of compounds of Ta on bare GaN(10-10)", "what_changes": "the ligands", "about": "These values are gathered from the members' own records, and the series may have further members that aren't given here. A pair of members is compared in the methods that have both. The methods disagree on it if two put it in opposite orders, each by more than any stated margin, and it's otherwise too close to tell if one is within that margin. Signs are counted likewise. A percentage is null where the mean size is within the margin. Agreement between methods doesn't show that they're right.", "quantities": [{"quantity": "adsorption energy, in eV", "methods_and_checks": ["Plane-wave PAW DFT, with one adsorbate in a periodic slab's cell. A learned potential proposed the poses, r²SCAN+rVV10 relaxed the best, and the other functionals took its lowest structure, which they relaxed again on metals and left as it was elsewhere, so another form may be lower in them. Each value is for the lowest structure found in which the adsorbate stays whole, counted from the clean slab and the free adsorbate, and is negative for binding. A member that reacted in every start, or in effect in its lowest structure, is missing. Reactions weren't searched for and no barrier was calculated, so a member with no remark on a lower product may be only metastable too. Members can also differ in their cell, as each one's coverage shows, and unlike surfaces in their slab's thickness and in how fully they're ended."], "members": [{"member": "TaCl5", "note": "1.0 per nm²; Ta bonded to the surface's N at 2.05 Å, with 1 Ta–Cl bond much stretched; its class is unchecked against measurements; its own record has a doubt", "r²SCAN+rVV10": -4.32, "rev-vdW-DF2": -3.8, "RPBE-D3": -3.73, "HSE06-D3": -4.79, "ωB97M-V": -4.56}, {"member": "Ta(NMe2)5", "note": "0.6 per nm²; Ta bonded to the surface's N at 2.21 Å; the search also met a lower product of a reaction, at -2.68 eV in r²SCAN+rVV10; its class is unchecked against measurements", "r²SCAN+rVV10": -2.49, "rev-vdW-DF2": -1.9, "RPBE-D3": -1.9, "HSE06-D3": -2.72, "ωB97M-V": -2.78}, {"member": "Ta(NtBu)(NEt2)3", "note": "0.6 per nm²; Ta bonded to the surface's N at 2.16 Å, with 1 Ta–N bond much stretched; its class is unchecked against measurements; its own record has a doubt", "r²SCAN+rVV10": -3.69, "rev-vdW-DF2": -3.02, "RPBE-D3": -3.15, "HSE06-D3": -4.03, "ωB97M-V": -4.06}], "agreement": {"margin": 0.05, "all methods": {"on_each_member's_sign": {"agree": 3, "disagree": 0}, "on_each_pair's_order": {"agree": 3, "disagree": 0}}, "rev-vdW-DF2 against r²SCAN+rVV10": {"on_each_member's_sign": {"agree": 3, "disagree": 0}, "on_each_pair's_order": {"agree": 3, "disagree": 0}, "mean_difference": 0.593, "mean_absolute_difference_as_percent_of_the_mean_size": 17.0, "mean_absolute_difference_in_changes_between_members_as_percent_of_their_mean_size": 8.2}, "RPBE-D3 against r²SCAN+rVV10": {"on_each_member's_sign": {"agree": 3, "disagree": 0}, "on_each_pair's_order": {"agree": 3, "disagree": 0}, "mean_difference": 0.573, "mean_absolute_difference_as_percent_of_the_mean_size": 16.4, "mean_absolute_difference_in_changes_between_members_as_percent_of_their_mean_size": 2.7}, "HSE06-D3 against r²SCAN+rVV10": {"on_each_member's_sign": {"agree": 3, "disagree": 0}, "on_each_pair's_order": {"agree": 3, "disagree": 0}, "mean_difference": -0.347, "mean_absolute_difference_as_percent_of_the_mean_size": 9.9, "mean_absolute_difference_in_changes_between_members_as_percent_of_their_mean_size": 13.1}, "ωB97M-V against r²SCAN+rVV10": {"on_each_member's_sign": {"agree": 3, "disagree": 0}, "on_each_pair's_order": {"agree": 3, "disagree": 0}, "mean_difference": -0.3, "mean_absolute_difference_as_percent_of_the_mean_size": 8.6, "mean_absolute_difference_in_changes_between_members_as_percent_of_their_mean_size": 7.1}}}]}